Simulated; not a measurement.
{"series": "Single impacts of Ar at 50 eV on fluorinated monoclinic HfO₂(-111), with 18.3 F per nm², after adding 6.1 HF per nm², along the normal", "what_changes": "the aim", "about": "These values are gathered from the members' own records, and the series may have further members that aren't given here. A pair of members is compared in the methods that have both. The methods disagree on it if two put it in opposite orders, each by more than any stated margin, and it's otherwise too close to tell if one is within that margin. Signs are counted likewise. A percentage is null where the mean size is within the margin. Agreement between methods doesn't show that they're right.", "quantities": [{"quantity": "the share of its energy that the projectile takes away, in %", "methods_and_checks": ["Each value is from one trajectory of a neutral atom into a slab at rest, by Born–Oppenheimer dynamics in VASP in the functional that is named. It hasn't been checked against measurements. The periodic cells are small, which can change what leaves and the damage. Such cells were tested against much larger ones with Ar, on a learned potential. Where either cell lost an atom off its top, both lost as many in about 70%. The counts of broken bonds differed by 28% of their mean. Bonds are judged by distance."], "members": [{"member": "a point 0.1 Å from the highest Hf atom", "note": "In r²SCAN: The Ar is reflected, and keeps 11.17 eV (22.3% of its energy). Knocked off the top: HF and HF. Once relaxed, atoms of the slab that have moved by over 1 Å: 1 Hf, 6 F and 2 H (the deepest began 2.5 Å beneath the host's top), of which 2 took a like atom's place. The furthest move is 4.35 Å. Bonds between its remaining atoms that are broken: 4 Hf–F and 1 F–H. New ones: 4 Hf–F and 1 F–H (0.94 to 2.54 Å). Its own record lists a doubt.", "r²SCAN": 22.3}, {"member": "point 1 of an evenly scattered sequence", "note": "In r²SCAN: The Ar hasn't left by the end, when it's 0.5 Å above the host's top, with 5.5 eV of kinetic energy. Nothing leaves within 273 fs. An atom was still fast at the end, so the slab wasn't relaxed. Its own record lists a doubt.", "RPBE": 5.3}]}, {"quantity": "the projectile's greatest depth beneath the host's highest atom, in Å", "methods_and_checks": ["Each value is from one trajectory of a neutral atom into a slab at rest, by Born–Oppenheimer dynamics in VASP in the functional that is named. It hasn't been checked against measurements."], "members": [{"member": "a point 0.1 Å from the highest Hf atom", "note": "Its own record lists a doubt.", "r²SCAN": -1.42}, {"member": "point 1 of an evenly scattered sequence", "note": "Its own record lists a doubt.", "r²SCAN": 3.55, "PBEsol": 3.85, "RPBE": 4.14}]}, {"quantity": "the greatest kinetic energy of any of the slab's atoms, in eV", "methods_and_checks": ["Each value is from one trajectory of a neutral atom into a slab at rest, by Born–Oppenheimer dynamics in VASP in the functional that is named. It hasn't been checked against measurements."], "members": [{"member": "a point 0.1 Å from the highest Hf atom", "note": "Its own record lists a doubt.", "r²SCAN": 14.14}, {"member": "point 1 of an evenly scattered sequence", "note": "Its own record lists a doubt.", "r²SCAN": 22.93, "PBEsol": 22.52, "RPBE": 23.62}]}, {"quantity": "the potential energy at the step with the greatest force on the projectile, in eV", "methods_and_checks": ["Single points in VASP on structures from one r²SCAN trajectory for each member, counted from the slab at rest and the projectile far away. All the methods share those structures, and what an impact leaves is partly chance, so their agreement doesn't make a jump between members a trend. No such energy has been checked against a measurement."], "members": [{"member": "a point 0.1 Å from the highest Hf atom", "note": "Its own record lists a doubt.", "r²SCAN": 25.54, "r²SCAN+rVV10": 25.39, "PBEsol": 24.58, "RPBE": 26.25}, {"member": "point 1 of an evenly scattered sequence", "note": "Its own record lists a doubt.", "r²SCAN": 16.33, "r²SCAN+rVV10": 16.06, "PBEsol": 15.41, "RPBE": 17.39}], "agreement": {"margin": 0.2, "all methods": {"on_each_member's_sign": {"agree": 2, "disagree": 0}, "on_each_pair's_order": {"agree": 1, "disagree": 0}}, "r²SCAN+rVV10 against r²SCAN": {"on_each_member's_sign": {"agree": 2, "disagree": 0}, "on_each_pair's_order": {"agree": 1, "disagree": 0}, "mean_difference": -0.21, "mean_absolute_difference_as_percent_of_the_mean_size": 1.0, "mean_absolute_difference_in_changes_between_members_as_percent_of_their_mean_size": 1.3}, "PBEsol against r²SCAN": {"on_each_member's_sign": {"agree": 2, "disagree": 0}, "on_each_pair's_order": {"agree": 1, "disagree": 0}, "mean_difference": -0.94, "mean_absolute_difference_as_percent_of_the_mean_size": 4.5, "mean_absolute_difference_in_changes_between_members_as_percent_of_their_mean_size": 0.4}, "RPBE against r²SCAN": {"on_each_member's_sign": {"agree": 2, "disagree": 0}, "on_each_pair's_order": {"agree": 1, "disagree": 0}, "mean_difference": 0.885, "mean_absolute_difference_as_percent_of_the_mean_size": 4.2, "mean_absolute_difference_in_changes_between_members_as_percent_of_their_mean_size": 3.8}}}]}